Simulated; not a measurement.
{"formula": "CsMg(NH)(NH2)", "space_group": "Pnma", "property": "Bader charges", "method": {"name": "r²SCAN, with Bader's analysis of the density", "program": "our DFT code", "known_error": "In our tests on over 100 crystals, our DFT code's and VASP's mean charges of an element differed by 0.01 e in the median, and by about 0.3 e at most, in perchlorates, where our DFT code's match a calculation with all the electrons."}, "notes": ["Sites are numbered by element in the order of the structure's list, and are given only where an element's atoms differ by 0.05 e or more.", "A Bader charge is not an oxidation state: in a salt it's usually smaller, and in an alloy it also counts how the atoms share the space.", "Our own script averages the atoms' charges, and gives any maximum of the density on a bond between two like atoms of a non-metal or metalloid to those atoms.", "The remaining notes are on the crystal's structure and ground state.", "The gap in r²SCAN is typically 20 to 30% too narrow, by our tests."], "structure": {"cell": {"a": 10.003, "b": 3.761, "c": 10.344}, "sites": [["Cs", "4c", 0.1792, 0.25, 0.1201], ["Mg", "4c", 0.4856, 0.25, 0.8969], ["N", "4c", 0.0643, 0.25, 0.7909], ["N", "4c", 0.1031, 0.25, 0.4352], ["H", "4c", 0.2034, 0.25, 0.4171], ["H", "8d", 0.119, 0.0378, 0.8217]], "relaxed_in": "r²SCAN", "starting_structure": "a guess, made by putting other elements into another crystal's structure, and relaxing or resizing it with learned potentials"}, "values": {"mean_charges_e": {"Cs": 0.8, "Mg": 1.69, "N": -1.64, "H": 0.27}, "charges_of_unlike_sites_e": {"N1": -1.41, "N2": -1.87}, "mean_basin_volumes_Å3": {"Cs": 35.0, "Mg": 5.7, "N": 21.2, "H": 4.8}}, "ground_state": {"method": "r²SCAN", "program": "our DFT code", "energy_above_hull_meV_per_atom": 0, "magnetic_order": "none"}, "run_times": {"this_property": ["Our DFT code, r²SCAN single point with Bader charges (28 atoms, 96 k-points): 6 s on 16 vCPUs (AMD EPYC)."]}}